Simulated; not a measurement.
{"formula": "Cs3CmSb2O6", "space_group": "P-3m1", "property": "magnetic ground state among collinear orders", "method": {"name": "r²SCAN", "program": "dft", "known_error": "On compounds of Ce, Yb and the actinides in our tests, it told rightly whether a magnet has a net moment or is an antiferromagnet in 29 of 41, and gave moments to 30 of 43 that have no magnetic order."}, "notes": ["The moments are spins alone, and a site's is that within a sphere whose radius is about 0.4 of its atom's shortest bond.", "The values with spin–orbit coupling rest on a further run, with no atom moved and the spins started along c. All the others leave it out.", "Nearly all the compounds of Cm from which the hull is built are copies of like elements' compounds, so a missing competing phase is likelier than usual.", "The gap in r²SCAN is typically 20 to 30% too narrow, by our tests.", "With spin–orbit coupling a gap in r²SCAN is usually too narrow, so it needn't be nearer the real one than the gap without.", "The nearest spins form triangles, whose three spins can't all be opposed. So a non-collinear order, which this search leaves out, may be lower."], "caution": "Some of these results are doubtful; see the notes after them.", "values": {"magnetic_order": "antiferromagnetic", "kind_of_order_is_decided_in_this_method": true, "net_moment_μB_per_formula_unit": 0.0, "site_moments_μB": {"Cm": [6.43, -6.43]}, "with_spin_orbit": {"sizes_of_spin_moments_μB": {"Cm": 6.25}}, "without_it_on_the_same_k_points": {"sizes_of_spin_moments_μB": {"Cm": 6.43}}, "list_of_orders": [{"order": "the ground state's order (spins opposed in 2/3 of the Cm–Cm pairs at 6.34 Å and all at 7.92 Å)", "energy_meV_per_magnetic_atom": -1.1}, {"order": "spins opposed in 2/3 of the Cm–Cm pairs at 6.34 Å and none at 7.92 Å", "energy_meV_per_magnetic_atom": -1.0}, {"order": "spins opposed in none of the Cm–Cm pairs at 6.34 Å and all at 7.92 Å", "energy_meV_per_magnetic_atom": 0.0}, {"order": "parallel spins", "energy_meV_per_magnetic_atom": 0}]}, "structure": {"cell": {"a": 6.336, "c": 7.919}, "sites": [["Cs", "1a", 0, 0, 0], ["Cs", "2d", "1/3", "2/3", 0.3294], ["Cm", "1b", 0, 0, 0.5], ["Sb", "2d", "1/3", "2/3", 0.7863], ["O", "6i", 0.1762, 0.8238, 0.6727]], "relaxed_in": "r²SCAN", "starting_structure": "a guess, made by putting other elements into another crystal's structure, with its cell estimated from like compounds, by learned potentials and a fit to DFT's volumes"}, "ground_state": {"method": "r²SCAN", "program": "dft", "energy_above_hull_meV_per_atom": 0}, "notes_on_the_results": {"notes": ["By their coarse meshes of k-points, the list's energies can be several meV off.", "Spins are opposed in 2/3 of the Cm–Cm pairs at 6.34 Å and in all at 7.92 Å. The spins form alternating (011) layers, 4.5 Å apart. With its spins parallel, the net moment is 7.00 μB per formula unit, which counts the spin outside the spheres too.", "This is the lowest state found from four collinear starts. The list's distances and energies, per Cm, are from rougher runs with fewer k-points, on the structure relaxed from parallel spins. With the full k-points, and relaxed only where that promised a gain, this state lies 1.0 meV per Cm below parallel spins. Relaxing this order promised next to no gain, so its structure is the one to which the parallel start relaxed."]}}